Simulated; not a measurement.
{"formula": "Ca3Ni6Sn5", "space_group": "Immm", "property": "orbital make-up of the electronic states", "method": {"name": "r²SCAN, with Löwdin's projections of the states", "program": "our DFT code", "known_error": "In our tests on 61 crystals, our DFT code and VASP agreed within 0.05 eV on a centre and 1 point on a share nine times in ten, but another choice of orbitals often changes a share by 10 to 60% of itself, and typically moves a centre by 0.1 eV, or by 0.3 for an early metal's d and 0.7 for a metal's p."}, "notes": ["Our DFT code projects the states on free atoms' orbitals, made orthogonal by Löwdin's method, and our own script averages over energy, so counts and shares are approximate.", "A shell's centre is the mean energy of the middle 80% of its filled states, over all its element's atoms, and its marks are the means around their 10% and 90% points. Its count includes its share of the bonds, so a formally empty shell has one too.", "Energies are from the Fermi level, and states are counted down to −12 eV, or −17 for Sn 5s and Sn 5p. A shell may have gaps between its marks, so its centre is a mean and needn't be a level. Weight in a distant band can pull a mark far out, and the centre too.", "Densities of states are of both spins, and are converged to about 5%, except beside narrow peaks and in dips. Those at the Fermi level are averaged over about 0.1 eV, so beside a steep edge they take in its tail.", "The rest of the states lies in shells that aren't named, such as most elements' outer s, or in no orbital, as between the atoms. Most metals' empty p shells aren't projected on, so their neighbours' counts and shares take in part of that weight.", "The empty d shell of Ca is projected on for the shares, and not for the counts.", "The d shell of Ca is wide enough to take in part of the neighbours' states, so its weight at the Fermi level can be too high.", "These states are calculated without spin–orbit coupling, which would split Sn 5p."], "structure": {"cell": {"a": 4.292, "b": 9.872, "c": 12.34}, "sites": [["Ca", "2a", 0, 0, 0], ["Ca", "4i", 0, 0, 0.3088], ["Ni", "4h", 0, 0.1818, 0.5], ["Ni", "8l", 0, 0.2809, 0.1095], ["Sn", "2d", 0.5, 0, 0.5], ["Sn", "8l", 0, 0.3314, 0.3273]], "relaxed_in": "r²SCAN", "starting_structure": "a guess, made by putting other elements into another crystal's structure, and relaxing or resizing it with learned potentials"}, "values": {"filled_shells": {"Ni 3d": {"electrons_per_atom": 9.0, "centre_eV": -1.79, "lower_mark_eV": -3.0, "upper_mark_eV": -0.8}, "Sn 5s": {"electrons_per_atom": 1.6, "centre_eV": -7.76, "lower_mark_eV": -9.6, "upper_mark_eV": -3.2}, "Sn 5p": {"electrons_per_atom": 3.2, "centre_eV": -3.03, "lower_mark_eV": -5.7, "upper_mark_eV": -0.7}}, "states_at_the_fermi_level_per_eV_per_atom": 0.6, "mean_states_per_eV_per_atom_in_ranges_from_the_fermi_level": {"−1.5 to 0 eV": 1.25, "−0.3 to 0 eV": 0.58, "0 to 0.3 eV": 0.63, "0 to 1.5 eV": 0.44}, "shares_at_the_fermi_level_percent": {"Ni 3d": 51, "Sn 5p": 27, "Ca 3d": 10, "Sn 5s": 3, "the rest": 8}, "states_at_the_fermi_level_per_eV_per_atom_of_its_element": {"Ca 3d": 0.29, "Ni 3d": 0.72, "Sn 5s": 0.054, "Sn 5p": 0.45}}, "ground_state": {"method": "r²SCAN", "program": "our DFT code", "energy_above_hull_meV_per_atom": 9, "magnetic_order": "none"}, "notes_on_the_results": {"notes": ["Within 1.5 eV of the Fermi level the density of states, per eV and atom and averaged over about 0.1 eV, is highest (2.26) at the lower end of that range. Within 1.5 eV of the Fermi level it is lowest (0.32) at +0.90 eV."]}, "run_times": {"this_property": ["Our DFT code, r²SCAN single point with density of states, 2 runs (14 atoms, 9×9×9 k-mesh, 17×17×17 k-mesh for the density of states): 2.6 min each on 16 vCPUs (AMD EPYC).", "Of these, the runs added for the analysis of the shells (methods run: r²SCAN) used 42 vCPU-minutes.", "Of these, the runs added for the analysis of the Fermi level (methods run: r²SCAN) used 42 vCPU-minutes.", "A calculation may also rest on runs that weren't added for it."]}}